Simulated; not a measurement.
{"series": "Ordered monolayers: R = 1H,1H,2H,2H-perfluorodecyl; bare Al(111); 2.42 molecules per nm²", "what_changes": "the head", "about": "These values are gathered from the members' own records, and the series may have further members that aren't given here. A pair of members is compared in the methods that have both. The methods disagree on it if two put it in opposite orders, each by more than any stated margin, and it's otherwise too close to tell if one is within that margin. Signs are counted likewise. A percentage is null where the mean size is within the margin. Agreement between methods doesn't show that they're right.", "quantities": [{"quantity": "the energy of the equation, per molecule, in eV", "methods_and_checks": ["Plane-wave PAW DFT in VASP 6.6.1, at 0 K with no vibrations. rev-vdW-DF2 relaxed the structures, and r²SCAN+rVV10, optB88-vdW and BEEF-vdW are single points on those. This slab is thin: in single points with six more planes, three layers bound 0.05 to 0.14 eV (3 to 4%) more weakly, and their changes of work function were up to 0.1 eV (8%) more negative. These calculations missed our marks against measured monolayers, as their changes of work function are off by 69 to 87%, mostly too negative, and their energies are unchecked. A second, harder search of 55 random layers found a packing over 0.1 eV lower for 3 of them, by up to 0.3 eV (16%). It moved their changes of work function, which depend strongly on the packing, by about 0.14 eV (12%) on average, and by up to 1.6 eV."], "members": [{"member": "R–COOH → RCOO* + ½ H₂", "rev-vdW-DF2": -2.37, "r²SCAN+rVV10": -2.51, "optB88-vdW": -2.9, "BEEF-vdW": -2.43}, {"member": "R–C≡CH → RCC* + ½ H₂", "rev-vdW-DF2": -1.17, "r²SCAN+rVV10": -1.34, "optB88-vdW": -1.67, "BEEF-vdW": -1.21}, {"member": "R–NH₂ → RNH₂*", "rev-vdW-DF2": -1.44, "r²SCAN+rVV10": -1.62, "optB88-vdW": -1.92, "BEEF-vdW": -1.37}, {"member": "R–OH → RO* + ½ H₂", "rev-vdW-DF2": -1.82, "r²SCAN+rVV10": -1.94, "optB88-vdW": -2.36, "BEEF-vdW": -1.83}, {"member": "R–PO(OH)₂ → RPO₃* + H₂", "rev-vdW-DF2": -3.88, "r²SCAN+rVV10": -4.09, "optB88-vdW": -4.47, "BEEF-vdW": -3.91}, {"member": "R–PO(OH)₂ → RPO₃H* + ½ H₂", "rev-vdW-DF2": -3.08, "r²SCAN+rVV10": -3.22, "optB88-vdW": -3.73, "BEEF-vdW": -2.99}, {"member": "R–SH → RS* + ½ H₂", "rev-vdW-DF2": -1.86, "r²SCAN+rVV10": -1.96, "optB88-vdW": -2.33, "BEEF-vdW": -1.84}, {"member": "R–SO₃H → RSO₃* + ½ H₂", "rev-vdW-DF2": -2.61, "r²SCAN+rVV10": -2.76, "optB88-vdW": -3.26, "BEEF-vdW": -2.62}], "agreement": {"margin": 0.1, "all methods": {"on_each_member's_sign": {"agree": 8, "disagree": 0}, "on_each_pair's_order": {"agree": 27, "disagree": 0, "too_close_to_tell": 1}}, "r²SCAN+rVV10 against rev-vdW-DF2": {"on_each_member's_sign": {"agree": 8, "disagree": 0}, "on_each_pair's_order": {"agree": 27, "disagree": 0, "too_close_to_tell": 1}, "mean_difference": -0.151, "mean_absolute_difference_as_percent_of_the_mean_size": 6.6, "mean_absolute_difference_in_changes_between_members_as_percent_of_their_mean_size": 3.9}, "optB88-vdW against rev-vdW-DF2": {"on_each_member's_sign": {"agree": 8, "disagree": 0}, "on_each_pair's_order": {"agree": 27, "disagree": 0, "too_close_to_tell": 1}, "mean_difference": -0.551, "mean_absolute_difference_as_percent_of_the_mean_size": 24.2, "mean_absolute_difference_in_changes_between_members_as_percent_of_their_mean_size": 8.0}, "BEEF-vdW against rev-vdW-DF2": {"on_each_member's_sign": {"agree": 8, "disagree": 0}, "on_each_pair's_order": {"agree": 27, "disagree": 0, "too_close_to_tell": 1}, "mean_difference": 0.00375, "mean_absolute_difference_as_percent_of_the_mean_size": 1.8, "mean_absolute_difference_in_changes_between_members_as_percent_of_their_mean_size": 5.8}}}, {"quantity": "the change of work function, in eV", "methods_and_checks": ["Plane-wave PAW DFT in VASP 6.6.1, at 0 K with no vibrations. rev-vdW-DF2 relaxed the structures, and r²SCAN+rVV10, optB88-vdW and BEEF-vdW are single points on those. This slab is thin: in single points with six more planes, three layers bound 0.05 to 0.14 eV (3 to 4%) more weakly, and their changes of work function were up to 0.1 eV (8%) more negative. These calculations missed our marks against measured monolayers, as their changes of work function are off by 69 to 87%, mostly too negative, and their energies are unchecked. A second, harder search of 55 random layers found a packing over 0.1 eV lower for 3 of them, by up to 0.3 eV (16%). It moved their changes of work function, which depend strongly on the packing, by about 0.14 eV (12%) on average, and by up to 1.6 eV."], "members": [{"member": "R–COOH → RCOO* + ½ H₂", "rev-vdW-DF2": -0.71, "r²SCAN+rVV10": -0.8, "optB88-vdW": -0.68, "BEEF-vdW": -0.62}, {"member": "R–C≡CH → RCC* + ½ H₂", "rev-vdW-DF2": 0.09, "r²SCAN+rVV10": 0.02, "optB88-vdW": 0.13, "BEEF-vdW": 0.15}, {"member": "R–NH₂ → RNH₂*", "rev-vdW-DF2": -1.18, "r²SCAN+rVV10": -1.3, "optB88-vdW": -1.18, "BEEF-vdW": -1.15}, {"member": "R–OH → RO* + ½ H₂", "rev-vdW-DF2": -0.5, "r²SCAN+rVV10": -0.56, "optB88-vdW": -0.49, "BEEF-vdW": -0.45}, {"member": "R–PO(OH)₂ → RPO₃* + H₂", "rev-vdW-DF2": 0.48, "r²SCAN+rVV10": 0.44, "optB88-vdW": 0.53, "BEEF-vdW": 0.6}, {"member": "R–PO(OH)₂ → RPO₃H* + ½ H₂", "rev-vdW-DF2": -0.07, "r²SCAN+rVV10": -0.13, "optB88-vdW": -0.04, "BEEF-vdW": -0.01}, {"member": "R–SH → RS* + ½ H₂", "rev-vdW-DF2": 0.13, "r²SCAN+rVV10": 0.09, "optB88-vdW": 0.16, "BEEF-vdW": 0.2}, {"member": "R–SO₃H → RSO₃* + ½ H₂", "rev-vdW-DF2": 0.1, "r²SCAN+rVV10": 0.06, "optB88-vdW": 0.14, "BEEF-vdW": 0.19}], "agreement": {"margin": 0.3, "all methods": {"on_each_member's_sign": {"agree": 4, "disagree": 0, "too_close_to_tell": 4}, "on_each_pair's_order": {"agree": 21, "disagree": 0, "too_close_to_tell": 7}}, "r²SCAN+rVV10 against rev-vdW-DF2": {"on_each_member's_sign": {"agree": 4, "disagree": 0, "too_close_to_tell": 4}, "on_each_pair's_order": {"agree": 21, "disagree": 0, "too_close_to_tell": 7}, "mean_difference": -0.065, "mean_absolute_difference_as_percent_of_the_mean_size": 16.0, "mean_absolute_difference_in_changes_between_members_as_percent_of_their_mean_size": 5.1}, "optB88-vdW against rev-vdW-DF2": {"on_each_member's_sign": {"agree": 4, "disagree": 0, "too_close_to_tell": 4}, "on_each_pair's_order": {"agree": 21, "disagree": 0, "too_close_to_tell": 7}, "mean_difference": 0.0287, "mean_absolute_difference_as_percent_of_the_mean_size": 7.1, "mean_absolute_difference_in_changes_between_members_as_percent_of_their_mean_size": 3.0}, "BEEF-vdW against rev-vdW-DF2": {"on_each_member's_sign": {"agree": 4, "disagree": 0, "too_close_to_tell": 4}, "on_each_pair's_order": {"agree": 21, "disagree": 0, "too_close_to_tell": 7}, "mean_difference": 0.0712, "mean_absolute_difference_as_percent_of_the_mean_size": 17.5, "mean_absolute_difference_in_changes_between_members_as_percent_of_their_mean_size": 5.2}}}]}